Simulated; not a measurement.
{"property": "energy of slip along a plane", "host": "TaAl3", "host_structure": "D0₂₂", "slip": "slip by [1 -1 0] on (1 1 2)", "series": ["The slip by [1 -1 0] on (1 1 2) in D0₂₂ crystals", "Slip in D0₂₂ TaAl3"], "definition": "It's the generalised stacking-fault energy: the excess over the perfect crystal, for each unit of area, as the crystal above a plane slips on that below. Its highest value is the unstable fault energy, and isn't a dislocation's Peierls barrier. On the straight path the atoms and the cell relax only along the normal. Its second half mirrors its first. On the free path they also relax sideways, at right angles to the vector. No atom relaxes along the vector, and the plane keeps its smallest cell, so a lower route may exist. This slip was chosen for its wide gap and short vector, and needn't be one that the crystal uses. Where the plane has unlike gaps between its layers of atoms, the curve is for one of them, which the structure shows.", "method": "r²SCAN, with plane waves and PAW, in a leaning periodic cell of 40 atoms with no vacuum, and one slip plane in its 23 Å. The learned potential PET-MAD mapped 187 shifts, up to 1.9 Å to either side of the straight path. Its lowest route gave the free path's starts. The plane waves faded out smoothly about a cutoff of 330 eV, with Gaussian smearing of 0.2 eV, and energies are taken to zero width. It was relaxed on 7×6×1 k-points, and its energy is on 11×10×2. The DFT code's search for lower electronic states ran on each final structure, on the coarser mesh, and included magnetic ones. PBEsol, RPBE and LDA repeated the highest points as single points on r²SCAN's structures, at 300, 300 and 300 eV. The structures were scaled by 0.999 for PBEsol, 1.013 for RPBE and 0.990 for LDA, which brings the pure host to that functional's own volume. There is no spin–orbit coupling, and no vibration or temperature. Neighbours are listed out to 3.31 Å, or to 1.22 times the nearest one's distance if that is more.", "known_errors": "The energy of slip hasn't been checked against measurements. Cells half as long again moved six curves' tops by 0.3% on average. A search on a wider grid, with about four times the points, found no lower unbroken path for any of 20 curves drawn at random.", "geometry_r2SCAN": {"vector_in_the_printed_cells_ang": [0.0, 5.424, 0.0], "its_length_ang": 5.424, "gap_between_the_atomic_planes_ang": 2.287}, "straight_path": {"highest_energy_mJ_per_m2": {"r2SCAN": 1192, "PBEsol": 1083, "RPBE": 1001, "LDA": 1130}, "agreement": "The methods agree on the sign. They span 191, or 17% of their mean size.", "its_share_of_the_vector": 0.31, "steepest_slope_r2SCAN_GPa": 13.73, "curve_r2SCAN": {"share_of_the_vector": [0.062, 0.125, 0.188, 0.25, 0.312, 0.375, 0.438, 0.5], "energy_mJ_per_m2": [205, 647, 989, 1160, 1192, 1099, 973, 922], "restoring_stress_GPa": [11.05, 12.59, 7.42, 2.94, -1.12, -4.04, -2.91, 0.0], "expansion_along_the_normal_ang": [0.03, 0.1, 0.18, 0.22, 0.2, 0.14, 0.11, 0.11], "shortest_distance_across_the_plane_ang": ["Ta–Al 2.75", "Al–Al 2.69", "Al–Al 2.67", "Al–Al 2.67", "Al–Al 2.67", "Al–Al 2.68", "Al–Al 2.74", "Al–Al 2.73"]}, "at_the_highest_point_r2SCAN": {"on_the_coarser_mesh_mJ_per_m2": 1204, "nearest_inequivalent_atoms": [{"element": "Al", "height_ang": -1.26, "neighbours_ang": "1 Al at 2.697, 2 Al at 2.713, 1 Ta at 2.752, 1 Ta at 2.833, 1 Al at 2.852, 2 Ta at 2.863, 2 Al at 2.866, 1 Al at 3.116", "bader_charge_e": 0.29}, {"element": "Al", "height_ang": 1.11, "neighbours_ang": "1 Al at 2.670, 2 Ta at 2.716, 1 Ta at 2.793, 1 Al at 2.858, 4 Al at 2.868, 1 Al at 2.956, 1 Al at 2.972, 1 Ta at 3.267", "bader_charge_e": 0.45}, {"element": "Al", "height_ang": 1.25, "neighbours_ang": "1 Al at 2.697, 2 Al at 2.713, 1 Ta at 2.752, 1 Ta at 2.833, 1 Al at 2.852, 2 Ta at 2.863, 2 Al at 2.866, 1 Al at 3.116", "bader_charge_e": 0.29}, {"element": "Ta", "height_ang": 1.26, "neighbours_ang": "1 Al at 2.690, 2 Al at 2.716, 1 Al at 2.752, 1 Al at 2.840, 1 Al at 2.855, 4 Al at 2.864, 1 Ta at 3.090, 1 Al at 3.267", "bader_charge_e": -1.09}, {"element": "Al", "height_ang": 1.3, "neighbours_ang": "2 Al at 2.668, 2 Al at 2.713, 1 Ta at 2.790, 1 Al at 2.808, 2 Ta at 2.864, 2 Al at 2.869, 1 Al at 3.116", "bader_charge_e": 0.22}, {"element": "Ta", "height_ang": 3.49, "neighbours_ang": "2 Al at 2.712, 1 Al at 2.724, 2 Al at 2.792, 1 Al at 2.833, 4 Al at 2.864, 2 Al at 2.888", "bader_charge_e": -1.14}], "cell_ang": [[5.044, 0.0, 0.0], [0.0, 5.424, 0.0], [0.548, 1.695, 23.065]], "atoms_ang": ["Ta 3.585 2.712 1.053", "Al 3.585 5.424 1.058", "Al 1.063 4.068 1.056", "Al 1.063 1.356 1.055", "Ta 2.127 5.424 3.345", "Al 2.127 2.712 3.339", "Al 4.649 1.356 3.344", "Al 4.649 4.068 3.342", "Ta 0.669 2.712 5.624", "Al 0.669 5.424 5.643", "Al 3.190 4.068 5.625", "Al 3.190 1.356 5.629", "Ta 4.254 5.424 7.944", "Al 4.254 2.712 7.920", "Al 1.732 1.356 7.924", "Al 1.732 4.068 7.904", "Ta 2.796 2.712 10.181", "Al 2.796 5.424 10.326", "Al 0.274 4.068 10.138", "Al 0.274 1.356 10.192", "Ta 1.337 1.695 12.708", "Al 1.337 4.407 12.564", "Al 3.859 3.051 12.697", "Al 3.859 5.763 12.751", "Ta 4.922 4.407 14.945", "Al 4.922 1.695 14.969", "Al 2.401 5.763 14.985", "Al 2.401 3.051 14.966", "Ta 3.464 1.695 17.266", "Al 3.464 4.407 17.246", "Al 0.942 3.051 17.260", "Al 0.942 5.763 17.264", "Ta 2.006 4.407 19.544", "Al 2.006 1.695 19.550", "Al 4.528 5.763 19.548", "Al 4.528 3.051 19.546", "Ta 0.548 1.695 21.836", "Al 0.548 4.407 21.832", "Al 3.069 3.051 21.834", "Al 3.069 5.763 21.834"]}}, "free_path": "It leapt 1.1 Å sideways between two points, past a ridge that wasn't calculated, so it gives no barrier.", "perfect_crystal_r2SCAN": {"space_group": "I4/mmm (139)", "unstrained_cell_to_which_the_indices_refer": {"a_ang": 3.835, "b_ang": 3.835, "c_ang": 8.505, "alpha": 90.0, "beta": 90.0, "gamma": 90.0}, "bulk_modulus_at_fixed_shape_and_sites_GPa": 142, "atoms": [{"element": "Ta", "neighbours_ang": "4 Al at 2.712, 8 Al at 2.863", "bader_charge_e": -1.31}, {"element": "Al", "neighbours_ang": "4 Ta at 2.712, 8 Al at 2.863", "bader_charge_e": 0.51}]}, "run_times": ["r²SCAN relaxation of the perfect crystal, in the DFT code (4 atoms): 45 s on 8 vCPUs (AMD EPYC).", "a search of paths of slip on the learned potential PET-MAD (24 atoms): 54 s on 16 vCPUs (AMD EPYC).", "r²SCAN single points of the perfect crystal, in the DFT code (40 atoms): 109 s on 8 vCPUs (AMD EPYC).", "r²SCAN relaxations and single points along a slip, in the DFT code, 24 runs (40 atoms): 89 to 180 s each on 16 vCPUs (AMD EPYC).", "PBEsol search for the perfect crystal's volume, in the DFT code (4 atoms): 10 s on 8 vCPUs (AMD EPYC).", "PBEsol single points on r²SCAN's structures, in the DFT code (40 atoms): 106 s on 16 vCPUs (AMD EPYC).", "RPBE search for the perfect crystal's volume, in the DFT code (4 atoms): 18 s on 8 vCPUs (AMD EPYC).", "RPBE single points on r²SCAN's structures, in the DFT code (40 atoms): 109 s on 16 vCPUs (AMD EPYC).", "LDA search for the perfect crystal's volume, in the DFT code (4 atoms): 13 s on 8 vCPUs (AMD EPYC).", "LDA single points on r²SCAN's structures, in the DFT code (40 atoms): 102 s on 16 vCPUs (AMD EPYC)."]}